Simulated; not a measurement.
{"reaction": "Sc(Me-amd)3 + HCl → Sc(Me-amd)2Cl + HMe-amd", "what": "Protolysis in the gas: the Cl of HCl takes the place of Me-amd on Sc, and that leaves with its H.", "abbreviations": {"HMe-amd": "N,N'-dimethylacetamidine, C4H10N2", "Me-amd": "N,N'-dimethylacetamidinate, C4H9N2"}, "about": "One reaction of two uncharged molecules in the gas. The first is a precursor for atomic layer or chemical vapour deposition, a fragment of one or the product of its earlier exchanges, and the other a co-reactant, etchant, by-product or radical that it may meet. Such reactions run where doses overlap, and are only analogues of those on a surface. The reaction was listed by rule, so the same pair may react faster in another way, and its molecules may never have been made. Each is taken as a monomer, though some, such as BH3 and many of Al's, dimerise. Formulas show which atoms are joined, and no multiple bonds.", "method": {"program": "PySCF 2.15.1, in Gaussian basis sets with density fitting. Elements beyond Kr have scalar-relativistic core potentials, and lighter ones no relativity.", "search": "The learned potential OrbMol-v2 searched each molecule's shapes, conformers and spins. It sought the path from random guesses with the bonds half made, and by drawing the free molecules together, and followed each saddle down on both sides. Isomers of one complex are taken to interconvert freely.", "structures": "The lowest few forms of each molecule and the lowest path's saddles were relaxed in ωB97X-D3(BJ), in def2-TZVP with def2-SVP on C and H. So were that path's intermediates, and the reactants' complex and the deepest one where the potential binds them by over 34 kJ/mol, in one whole spin. That functional also gave the harmonic vibrations (by finite differences), the dipoles, the Mayer bond orders and the Hirshfeld charges, whose free atoms are spherical, spin-restricted Hartree–Fock ones.", "energies": "Single points on those structures in def2-TZVPD, with no counterpoise correction. ωB97M-V is the main method, and each molecule has the spin that is lowest in it. Open shells are unrestricted, and so is a singlet saddle, pair's complex or molecule with a partly filled d shell, where ωB97X-D3(BJ) finds that lower. Those states were tested for stability only in that functional, from which the others start. The d⁰ molecules of Cr, Ru and Os were tested too, unless a doubt says otherwise, but are taken as open shells only where all four functionals prefer that by 8 kJ/mol or more, since exact exchange favours it. Other singlet molecules are restricted and untested. r²SCAN has no exact exchange, and usually puts barriers too low. Spin–orbit coupling is left out, but for the levels of free O, OH and halogen atoms, which are from separate first-order PBE0 runs in our DFT code.", "thermal_terms": "Ideal gases at 1 bar, of rigid rotors with unscaled harmonic vibrations, each in one conformer. The entropy of modes under about 100 cm⁻¹ is damped by Grimme's formula. All the methods share these terms.", "rates": "Transition-state theory from the free reactants over each saddle, with Eckart's tunnelling. That is in series with their meeting, as hard spheres 5 Å across, and with the products' parting, by detailed balance with such a meeting (or for a single product, with its falling apart at kT/h). They're forward rates, in the limit of high pressure, with any complex in a steady state. An error of 10 kJ/mol changes one eightfold at 300 °C. The shared entropies' error can be tenfold too, and isn't in the spread."}, "known_errors": ["Against measurements on small molecules, ωB97M-V missed three of our five marks. Its reaction enthalpies are off by 7 kJ/mol on average (8%) in 27 cases with no transition metal, which passed, and by 20 (24%) in 14 with one, which missed. Its 16 rates of abstraction are off threefold on average, which passed. Its 12 other rates are off twentyfold, and their changes between like cases by 106%, which missed. The worst are its only two of transition metals: Ti(NMe2)4 with NH3 is ten million times too slow, for no known reason, and Fe(CO)4 with H2, which changes spin, 20,000 times too fast. Its 20 activation energies are off by 7 kJ/mol (42%), which missed. In that order CCSD(T), which lacks that Ti case, is off by 6%, 16%, elevenfold, eightfold and 21%. Four more cases have no calculated rate. Nearly all the rates are of silanes and germanes, and none is of Mo, W, Ru, Rh or Ir, nor of an exchange between centres, a silylation, an addition to an oxo or a transfer of O.", "In 47 random cases with a rate, most of them small, a separate search from other random starts gave one over ten times higher in 1 (2%), by 300,000 times, and over ten times lower in 2.", "DFT refines only the potential's lowest saddle for a stage, unless that fails. "], "molecules": {"Sc(Me-amd)3": {"spin": "singlet", "reacting_bonds": ["Sc–N 2.18 Å, order 0.49; summed over that group's 2 donor atoms, 0.99"], "charges_e": ["Sc +0.50"], "dipole_D": 1.21, "symmetry_number": 3}, "HCl": {"spin": "singlet", "reacting_bonds": ["H–Cl 1.28 Å, order 0.99"], "dipole_D": 1.26, "symmetry_number": 1}, "Sc(Me-amd)2Cl": {"spin": "singlet", "reacting_bonds": ["Sc–Cl 2.34 Å, order 0.95"], "charges_e": ["Sc +0.54"], "dipole_D": 4.39, "symmetry_number": 2}, "HMe-amd": {"spin": "singlet", "reacting_bonds": ["H–N 1.00 Å, order 0.97"], "dipole_D": 2.53, "symmetry_number": 1}}, "reaction_enthalpy_at_298_K_kJ_mol": {"ωB97M-V": -44.4, "PW6B95-D3(BJ)": -50.5, "PBE0-D3(BJ)": -51.4, "r²SCAN-D4": -48.5, "range": "7.0 kJ/mol, 14% of their mean size", "signs": "agree"}, "of_which_zero_point_kJ_mol": 14.7, "reaction_entropy_at_298_K_J_mol_K": 55.2, "ωB97M-V_reaction_free_energy_at_1_bar_kJ_mol": {"100 °C": -65.7, "200 °C": -72.0, "300 °C": -78.4, "400 °C": -84.7}, "paths": [{"whole_spin": "singlet", "tries": 100, "path": "The lowest found. A lower one may exist.", "stages": [{"no_barrier": "On the potential the free reactants can fall together into the products' complex with no barrier. ωB97X-D3(BJ) single points at 21 places on that approach, from +9 to -175 kJ/mol over those molecules in their lowest spins, show none over 4 kJ/mol, though one between two of them wouldn't show, and that functional and basis tend to bind more than ωB97M-V does."}], "lowest_complexes_found": [{"what": "the products' complex", "enthalpy_over_the_free_reactants_at_298_K_kJ_mol": {"ωB97M-V": -151.0, "PW6B95-D3(BJ)": -149.3, "PBE0-D3(BJ)": -151.8, "r²SCAN-D4": -151.4, "range": "2.5 kJ/mol, 2% of their mean size", "signs": "agree"}, "entropy_at_298_K_J_mol_K": -154.4, "parting": ["Sc–N 2.27 Å, order 0.37", "H–Cl 2.18 Å, order 0.15"], "forming": ["Sc–Cl 2.46 Å, order 0.79", "H–N 1.02 Å, order 0.91"], "charge_on_the_first_reactants_atoms_e": 0.22}]}], "rates": {"no_saddle": "The methods enter only by the reaction's free energy, so their agreement says nothing of the rate's error.", "°C": [100, 200, 300, 400], "log10_rate_constant_cm3_per_molecule_and_s": {"hard spheres": [-9.4, -9.4, -9.3, -9.3]}, "ωB97M-V_log10_chance_per_collision": [0.0, 0.0, 0.0, 0.0], "ωB97M-V_limited_at_300_°C_by": "the reactants' meeting, so this is only a ceiling, and the need to line up can make the real rate far lower"}, "run_times": ["search over shapes, conformers and spins, with the learned potential OrbMol-v2, 2 runs (32 to 46 atoms): 157 to 242 s each on 16 vCPUs (AMD EPYC).", "ωB97X-D3(BJ) relaxations and vibrations, and single points in four functionals, in PySCF (46 atoms): 16,553 s on 32 vCPUs (AMD EPYC).", "search over shapes, conformers and spins, with the learned potential OrbMol-v2, 2 runs (2 to 16 atoms): 10 to 56 s each on 4 vCPUs (AMD EPYC).", "ωB97X-D3(BJ) relaxations and vibrations, and single points in four functionals, in PySCF (2 atoms): 8 s on 4 vCPUs (AMD EPYC).", "ωB97X-D3(BJ) relaxations and vibrations, and single points in four functionals, in PySCF (32 atoms): 6,400 s on 16 vCPUs (AMD EPYC).", "ωB97X-D3(BJ) relaxations and vibrations, and single points in four functionals, in PySCF (16 atoms): 518 s on 8 vCPUs (Intel Xeon).", "search for a reaction's path, with the learned potential OrbMol-v2 (48 atoms): 4,006 s on 16 vCPUs (AMD EPYC).", "ωB97X-D3(BJ) single points along a path, in PySCF (48 atoms): 1,679 s on 32 vCPUs (AMD EPYC).", "ωB97X-D3(BJ) relaxation of a complex, its vibrations, and single points in four functionals, in PySCF, 2 runs (48 atoms): 18,890 to 30,806 s each on 32 vCPUs (AMD EPYC)."]}